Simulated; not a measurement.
{"subject": "a clean grain boundary", "material": "C (diamond)", "boundary": "Σ11 (332)[1-10] symmetric tilt boundary", "method": "Plane-wave PAW DFT in our DFT code, at 0 K, without vibrations or spin–orbit coupling. The cell is a periodic bicrystal of 108 atoms, with two equivalent boundaries about 10 Å apart. r²SCAN relaxed its atoms (to 0.01 eV/Å, from a shaken start in place of the program's test for saddles) and its third vector, with the other two held at r²SCAN's bulk lattice. The boundary's energy is the bicrystal's excess over the perfect crystal, on the same k-points in the plane. The work of separation is the energy to part one boundary into two faces in the same repeat, so it has no plastic work and no larger reconstruction. The faces are as the cut leaves them, and may keep part of the boundary. r²SCAN relaxed the faces on a coarser mesh, and their energy is on the bicrystal's. The values in HSE06 and PBEsol are single points on r²SCAN's structures, scaled evenly to each method's own bulk volume. The bicrystal's mesh has 14 k-points (10 in HSE06), a Gaussian smearing of 0.01 eV is extrapolated to none, and the smooth cutoff's middle is 450 eV in r²SCAN, 390 eV in HSE06 and 450 eV in PBEsol. The search for lower electronic states was on for these energies.", "search": "Potentials only proposed the structures. 4,778 trials, many with annealing, varied the grains' slide and the boundary's number of atoms, in repeats of up to 2 coincidence cells. Most ran on Tersoff's and Kumagai's potentials for silicon, scaled to this lattice, and the learned potential PET-MAD ranked the best. The first two searches, which were independent, ended on the same energy. r²SCAN relaxed 3 candidates, and this is the lowest that ended soundly, or the simplest within 0.003 J/m² plus 0.7% of it. The cut is the weakest that the potential found among 120 flat and wavy ones, with the two weakest compared in r²SCAN.", "lab_check": "Our energies of semiconductors' boundaries have no lab check, as we found no usable measurement in Si or Ge.", "our_tests": "These are of samples from all our crystals. Of 62 boundaries searched again, about three times as long and from other seeds, 4 fell by 3 to 5% in energy and no other by over 1%. In 30, grains 1.7 times as thick changed the energy by 1.3% on average (at most 6.5%), and the excess volume by 0.03 Å (10% of its mean). Relaxing 13 again, with no symmetry and the program's own tolerances and test for saddles, left 12 within 0.5%, while one grain of the other transformed. On six, VASP's r²SCAN was within 3% of our DFT code's in the work of separation, and in the energy within 4%, or 0.003 J/m² for a twin of 0.02.", "doubts": ["Its work of separation is an upper bound, as a larger repeat or a further search may find a weaker cut.", "Some of these results are doubtful; see the notes after them."], "geometry": {"relation": "The upper grain is the lower one turned by 180° about the boundary's normal.", "disorientation_deg": 50.5, "lower_grain's_directions": {"x": "[1-10]", "y": "[11-3]"}, "r²SCAN_lattice_constants_A": [3.56, 3.56, 3.56], "in_series": ["symmetric tilt about [1-10], at 129.5° (the tilt angle, which is 0° on (001))", "the misorientation of the (113) twin, on other planes through [1-10], at 90.0° (the plane's inclination to (113))"]}, "boundary_energy_J_m2": {"r²SCAN": 2.37, "HSE06": 2.403, "PBEsol": 2.275}, "work_of_separation_J_m2": {"r²SCAN": 6.45, "HSE06": 7.45, "PBEsol": 7.45}, "agreement": "The methods agree on the sign of the boundary's energy, and span 5% of r²SCAN's value. The methods agree on the sign of the work of separation, and span 16% of r²SCAN's value.", "r²SCAN_plain_faces": {"about": "r²SCAN relaxed the perfect crystal's slab, 14 Å thick or more and in its smallest repeat, at the flat cut on this plane that the potential found weakest. Where the grains' planes differ, it's the mean of their two slabs. They weren't rebuilt, and here lie well above the faces that the boundary's own cut leaves. The work to those faces is the work of that cleaving less the boundary's energy.", "work_of_cleaving_the_perfect_crystal_J_m2": 13.17, "work_of_separation_to_those_faces_J_m2": 10.8}, "r²SCAN_form": {"about": "A bond joins atoms within 1.93 Å. An atom is disturbed if its nearest shells, of twelve or more atoms, lie, as a root mean square, over a tenth of the shortest bond from their places in either grain. A hole's radius is the distance from its middle to the nearest nucleus. Counts are for one boundary.", "excess_volume_A3_per_A2": 0.15, "repeat_in_coincidence_cells": 1, "repeat's_area_A2": 29.7, "the_boundary's_plane_is": "no mirror or glide plane", "disturbed_atoms_per_nm2": 94.2, "net_bonds_missing_per_nm2": 0.0, "bonds_cut_in_separation_per_nm2": 20.2, "shortest_distances_A": {"bicrystal": {"C–C": 1.47}, "bulk": {"C–C": 1.54}}, "roomiest_hole's_radius_A": {"bicrystal": 1.81, "bulk": 1.54}}, "r²SCAN_sites": {"about": "The 12 most disturbed of the boundary's unlike sites, and then the bulk's.", "columns": ["element", "height_over_the_boundary_A", "in_each_repeat", "bonds", "shortest_bond_A", "mean_bond_A", "voronoi_volume_A3", "bader_charge_e"], "rows": [["C", -0.59, 1, 4, 1.52, 1.56, 6.1, -0.01], ["C", 0.36, 1, 4, 1.47, 1.53, 5.6, 0.02], ["C", 0.25, 1, 4, 1.5, 1.54, 5.8, -0.01], ["C", -0.57, 1, 4, 1.47, 1.51, 5.5, 0.02], ["C", -0.64, 1, 4, 1.5, 1.52, 5.5, 0.0], ["C", 0.96, 1, 4, 1.55, 1.6, 6.4, -0.02], ["C", 0.14, 1, 4, 1.53, 1.55, 5.9, -0.02], ["C", 0.86, 1, 4, 1.48, 1.51, 5.3, 0.0], ["C", -0.78, 1, 4, 1.56, 1.61, 6.6, -0.03], ["C", 1.46, 1, 4, 1.53, 1.53, 5.7, 0.0], ["C", 0.47, 1, 4, 1.52, 1.56, 6.0, 0.01], ["C", 1.86, 1, 4, 1.53, 1.54, 5.9, -0.03], ["C", "bulk", null, 4, 1.54, 1.54, 5.6, 0.0]]}, "band_edges_eV": {"about": "The bicrystal's levels are of its sampled k-points alone, which can miss their extremes by tenths of an eV, and a level within about 0.05 eV of an edge can't be told from it. The grains' edges are the perfect crystal's, aligned by the potentials at the atoms in their middles, and where the grains differ, the edge nearer to midgap is taken, and their offset alone narrows the cell's gap. A level beyond its edge, or a gap wider than the crystal's, comes from that sampling or the thin grains, and means only that no level was found in the gap there.", "r²SCAN": {"gap": 4.4, "the_perfect_crystal's_gap": 4.36, "highest_filled_level_over_the_valence_edge": -0.22, "lowest_empty_level_over_the_conduction_edge": -0.18}, "HSE06": {"gap": 5.4, "the_perfect_crystal's_gap": 5.36, "highest_filled_level_over_the_valence_edge": -0.23, "lowest_empty_level_over_the_conduction_edge": -0.19}, "PBEsol": {"gap": 4.08, "the_perfect_crystal's_gap": 4.04, "highest_filled_level_over_the_valence_edge": -0.21, "lowest_empty_level_over_the_conduction_edge": -0.16}}, "r²SCAN_other_forms": [{"repeat_in_coincidence_cells": 1, "boundary_energy_J_m2": 2.43, "excess_volume_A3_per_A2": 0.08}, {"repeat_in_coincidence_cells": 1, "boundary_energy_J_m2": 2.593, "excess_volume_A3_per_A2": 0.09}], "r²SCAN_structure": {"about": "The relaxed bicrystal, in Cartesian Å. One boundary lies at z = 10.40, and the other at about 0.", "cell": [[2.517, 0.0, 0.0], [0.0, 11.807, 0.0], [0.0, 0.0, 20.795]], "atoms": ["C 0.00 10.32 0.14", "C 1.26 3.38 0.25", "C 1.26 11.22 0.36", "C 0.00 2.53 0.47", "C 0.00 5.28 0.86", "C 1.26 7.41 0.96", "C 1.26 4.52 1.24", "C 0.00 6.64 1.44", "C 0.00 9.55 1.46", "C 1.26 8.74 1.75", "C 1.26 11.57 1.86", "C 0.00 2.04 2.06", "C 0.00 10.83 2.32", "C 1.26 1.22 2.43", "C 1.26 4.17 2.67", "C 0.00 3.35 2.98", "C 0.00 6.34 2.99", "C 1.26 8.45 3.33", "C 1.26 5.53 3.40", "C 0.00 7.66 3.74", "C 0.00 10.58 3.76", "C 1.26 0.97 4.02", "C 1.26 9.77 4.11", "C 0.00 0.16 4.42", "C 0.00 3.08 4.49", "C 1.26 2.29 4.85", "C 1.26 5.24 4.92", "C 0.00 4.42 5.29", "C 0.00 7.39 5.29", "C 1.26 9.52 5.60", "C 1.26 6.58 5.68", "C 0.00 11.70 5.92", "C 0.00 8.73 6.02", "C 1.26 10.88 6.26", "C 1.26 2.02 6.38", "C 0.00 1.22 6.72", "C 0.00 4.14 6.84", "C 1.26 6.31 7.22", "C 1.26 3.34 7.23", "C 0.00 8.50 7.57", "C 0.00 5.48 7.60", "C 1.26 10.63 7.72", "C 1.26 7.71 7.95", "C 0.00 0.91 8.21", "C 0.00 9.90 8.22", "C 1.26 0.09 8.48", "C 1.26 3.01 8.83", "C 0.00 2.16 9.13", "C 0.00 5.19 9.15", "C 1.26 7.40 9.42", "C 1.26 4.40 9.62", "C 0.00 6.58 9.76", "C 0.00 10.37 9.80", "C 1.26 11.25 9.83", "C 0.00 1.49 10.54", "C 1.26 8.43 10.65", "C 1.26 0.59 10.76", "C 0.00 9.28 10.86", "C 0.00 6.52 11.25", "C 1.26 4.40 11.36", "C 1.26 7.29 11.64", "C 0.00 5.17 11.83", "C 0.00 2.25 11.86", "C 1.26 3.07 12.15", "C 1.26 0.23 12.26", "C 0.00 9.76 12.45", "C 0.00 0.98 12.71", "C 1.26 10.59 12.83", "C 1.26 7.64 13.06", "C 0.00 8.45 13.37", "C 0.00 5.47 13.39", "C 1.26 3.36 13.72", "C 1.26 6.28 13.79", "C 0.00 4.15 14.14", "C 0.00 1.22 14.16", "C 1.26 10.84 14.42", "C 1.26 2.03 14.51", "C 0.00 11.64 14.82", "C 0.00 8.72 14.89", "C 1.26 9.52 15.25", "C 1.26 6.56 15.32", "C 0.00 7.38 15.68", "C 0.00 4.42 15.68", "C 1.26 2.29 16.00", "C 1.26 5.23 16.08", "C 0.00 0.10 16.31", "C 0.00 3.07 16.42", "C 1.26 0.92 16.66", "C 1.26 9.79 16.77", "C 0.00 10.59 17.12", "C 0.00 7.66 17.23", "C 1.26 5.50 17.61", "C 1.26 8.47 17.62", "C 0.00 3.31 17.97", "C 0.00 6.33 18.00", "C 1.26 1.18 18.12", "C 1.26 4.10 18.34", "C 0.00 10.90 18.60", "C 0.00 1.91 18.61", "C 1.26 11.71 18.87", "C 1.26 8.79 19.23", "C 0.00 9.65 19.53", "C 0.00 6.62 19.55", "C 1.26 4.41 19.82", "C 1.26 7.41 20.01", "C 0.00 5.23 20.15", "C 0.00 1.44 20.20", "C 1.26 0.55 20.23"]}, "notes_on_the_results": {"doubts": ["With all its atoms free, the cleaved cell's thin grains or its second boundary changed, and r²SCAN's work of separation was 6.18 J/m². So the half of it around that boundary was held, which can leave the work a few per cent high.", "On the final mesh the cleaved cell has a force of 2.0 eV/Å left, counting its held atoms.", "In r²SCAN, HSE06 and PBEsol the cleaved cell is spin-polarised."]}, "run_times": ["search for the boundary's low forms, on Tersoff's potential for silicon (in LAMMPS) and the learned potential PET-MAD, 2 runs: 1,175 to 1,485 s each on 16 vCPUs (AMD EPYC).", "search for the boundary's low forms, on Kumagai's potential for silicon (in LAMMPS) and the learned potential PET-MAD, 2 runs: 1,179 to 1,474 s each on 16 vCPUs (AMD EPYC).", "r²SCAN relaxation of the bulk, in our DFT code (2 atoms): 4 s on 16 vCPUs (AMD EPYC).", "r²SCAN relaxation of one form of the boundary, with single points of it and of the perfect crystal, in our DFT code, 3 runs (104 to 108 atoms): 37 to 76 s each on 16 vCPUs (AMD EPYC, Intel Xeon).", "r²SCAN single points of the bicrystal and the perfect crystal, in our DFT code, 3 runs (104 to 108 atoms): 10 to 15 s each on one H100.", "search for the weakest cut, on the learned potential PET-MAD, 2 runs (108 atoms): 111 to 154 s each on 16 vCPUs (AMD EPYC, Intel Xeon).", "r²SCAN relaxation and single point of the cleaved cell, in our DFT code, 5 runs (74 to 108 atoms): 56 to 75 s each on one H100.", "HSE06 relaxation of the bulk, in our DFT code (2 atoms): 16 s on 16 vCPUs (AMD EPYC).", "HSE06 single points of the bicrystal and the perfect crystal, in our DFT code (108 atoms): 27 s on one H100.", "HSE06 single point of the cleaved cell, in our DFT code (108 atoms): 63 s on one H100.", "PBEsol relaxation of the bulk, in our DFT code (2 atoms): 5 s on 16 vCPUs (AMD EPYC).", "PBEsol single points of the bicrystal and the perfect crystal, in our DFT code (108 atoms): 13 s on one H100.", "PBEsol single point of the cleaved cell, in our DFT code (108 atoms): 21 s on one H100.", "search for the perfect crystal's weakest flat cut, on the learned potential PET-MAD (74 atoms): 64 s on 8 vCPUs (AMD EPYC)."]}